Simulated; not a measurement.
{"series": "Adsorption of Ta(NtBu)(NEt2)3 on the Cl-ended (100) faces of Si and Ge", "what_changes": "the share of Ge", "about": "These values are gathered from the members' own records, and the series may have further members that aren't given here. A pair of members is compared in the methods that have both. The methods disagree on it if two put it in opposite orders, each by more than any stated margin, and it's otherwise too close to tell if one is within that margin. Signs are counted likewise. A percentage is null where the mean size is within the margin. Agreement between methods doesn't show that they're right.", "quantities": [{"quantity": "adsorption energy, in eV", "methods_and_checks": ["Plane-wave PAW DFT, with one adsorbate in a periodic slab's cell. A learned potential proposed the poses, r²SCAN+rVV10 relaxed the best, and the other functionals took its lowest structure, which they relaxed again on metals and left as it was elsewhere, so another form may be lower in them. Each value is for the lowest structure found in which the adsorbate stays whole, counted from the clean slab and the free adsorbate, and is negative for binding. A member that reacted in every start, or in effect in its lowest structure, is missing. Reactions weren't searched for and no barrier was calculated, so a member with no remark on a lower product may be only metastable too. Members can also differ in their cell, as each one's coverage shows, and unlike surfaces in their slab's thickness and in how fully they're ended."], "members": [{"member": "Si(100)-(2×1), with one Cl on each dimer atom", "note": "0.4 per nm²; no bond to the surface; its class is unchecked against measurements; its own record has a doubt. ", "r²SCAN+rVV10": -0.73, "rev-vdW-DF2": -0.65, "HSE06-D3": -0.79}, {"member": "Si₀.₅Ge₀.₅(100)-(2×1), with one Cl on each dimer atom", "note": "0.4 per nm²; no bond to the surface; its class is unchecked against measurements; its own record has a doubt. ", "r²SCAN+rVV10": -0.73, "rev-vdW-DF2": -0.64, "HSE06-D3": -0.79}, {"member": "Ge(100)-(2×1), with one Cl on each dimer atom", "note": "0.4 per nm²; no bond to the surface; its class is unchecked against measurements; its own record has a doubt", "r²SCAN+rVV10": -0.75, "rev-vdW-DF2": -0.72, "RPBE-D3": -0.72, "HSE06-D3": -0.74}]}]}